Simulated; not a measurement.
{"series": "Adsorption of the monoaminosilanes on bare monoclinic HfO₂(-111)", "what_changes": "the amino group", "about": "These values are gathered from the members' own records, and the series may have further members that aren't given here. A pair of members is compared in the methods that have both. The methods disagree on it if two put it in opposite orders, each by more than any stated margin, and it's otherwise too close to tell if one is within that margin. Signs are counted likewise. A percentage is null where the mean size is within the margin. Agreement between methods doesn't show that they're right.", "quantities": [{"quantity": "adsorption energy, in eV", "methods_and_checks": ["Plane-wave PAW DFT, with one adsorbate in a periodic slab's cell. A learned potential proposed the poses, r²SCAN+rVV10 relaxed the best, and the other functionals took its lowest structure, which they relaxed again on metals and left as it was elsewhere, so another form may be lower in them. Each value is for the lowest structure found in which the adsorbate stays whole, counted from the clean slab and the free adsorbate, and is negative for binding. A member that reacted in every start, or in effect in its lowest structure, is missing. Reactions weren't searched for and no barrier was calculated, so a member with no remark on a lower product may be only metastable too. Members can also differ in their cell, as each one's coverage shows, and unlike surfaces in their slab's thickness and in how fully they're ended."], "members": [{"member": "SiH3(NMe2)", "note": "0.8 per nm²; N bonded to the surface's Hf at 2.37 Å; its class is unchecked against measurements", "r²SCAN+rVV10": -1.87, "rev-vdW-DF2": -1.45, "RPBE-D3": -1.27, "HSE06-D3": -2.05, "ωB97M-V": -1.9}, {"member": "SiH3(NEt2)", "note": "0.8 per nm²; Si bonded to the surface's O at 1.67 Å; its class is unchecked against measurements", "r²SCAN+rVV10": -1.9, "rev-vdW-DF2": -1.45, "RPBE-D3": -1.36, "HSE06-D3": -2.04, "ωB97M-V": -2.0}, {"member": "SiH3(NiPr2)", "note": "0.8 per nm²; Si bonded to the surface's O at 1.78 Å; the search also met a lower product of a reaction, at -1.86 eV in r²SCAN+rVV10; its class is unchecked against measurements", "r²SCAN+rVV10": -1.37, "rev-vdW-DF2": -0.97, "RPBE-D3": -0.89, "HSE06-D3": -1.55, "ωB97M-V": -1.48}, {"member": "SiH3(NSi2H6)", "note": "0.8 per nm²; Si bonded to the surface's O at 1.67 Å; the search also met a lower product of a reaction, at -2.66 eV in r²SCAN+rVV10; its class is unchecked against measurements", "r²SCAN+rVV10": -1.86, "rev-vdW-DF2": -1.43, "RPBE-D3": -1.28, "HSE06-D3": -2.2, "ωB97M-V": -1.98}], "agreement": {"margin": 0.05, "all methods": {"on_each_member's_sign": {"agree": 4, "disagree": 0}, "on_each_pair's_order": {"agree": 3, "disagree": 1, "too_close_to_tell": 2}}, "rev-vdW-DF2 against r²SCAN+rVV10": {"on_each_member's_sign": {"agree": 4, "disagree": 0}, "on_each_pair's_order": {"agree": 3, "disagree": 0, "too_close_to_tell": 3}, "mean_difference": 0.425, "mean_absolute_difference_as_percent_of_the_mean_size": 24.3, "mean_absolute_difference_in_changes_between_members_as_percent_of_their_mean_size": 10.0}, "RPBE-D3 against r²SCAN+rVV10": {"on_each_member's_sign": {"agree": 4, "disagree": 0}, "on_each_pair's_order": {"agree": 3, "disagree": 0, "too_close_to_tell": 3}, "mean_difference": 0.55, "mean_absolute_difference_as_percent_of_the_mean_size": 31.4, "mean_absolute_difference_in_changes_between_members_as_percent_of_their_mean_size": 25.0}, "HSE06-D3 against r²SCAN+rVV10": {"on_each_member's_sign": {"agree": 4, "disagree": 0}, "on_each_pair's_order": {"agree": 3, "disagree": 0, "too_close_to_tell": 3}, "mean_difference": -0.21, "mean_absolute_difference_as_percent_of_the_mean_size": 12.0, "mean_absolute_difference_in_changes_between_members_as_percent_of_their_mean_size": 37.5}, "ωB97M-V against r²SCAN+rVV10": {"on_each_member's_sign": {"agree": 4, "disagree": 0}, "on_each_pair's_order": {"agree": 3, "disagree": 0, "too_close_to_tell": 3}, "mean_difference": -0.09, "mean_absolute_difference_as_percent_of_the_mean_size": 5.1, "mean_absolute_difference_in_changes_between_members_as_percent_of_their_mean_size": 17.5}}}]}